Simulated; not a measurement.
{"formula": "RaHfAs2", "space_group": "R-3m", "property": "orbital make-up of the electronic states", "method": {"name": "r²SCAN+rVV10, with Löwdin's projections of the states", "program": "our DFT code", "known_error": "In our tests on 61 crystals, our DFT code and VASP agreed within 0.05 eV on a centre and 1 point on a share nine times in ten, but another choice of orbitals often changes a share by 10 to 60% of itself, and typically moves a centre by 0.1 eV, or by 0.3 for an early metal's d and 0.7 for a metal's p."}, "notes": ["Our DFT code projects the states on free atoms' orbitals, made orthogonal by Löwdin's method, and our own script averages over energy, so counts and shares are approximate.", "A shell's centre is the mean energy of the middle 80% of its filled states, over all its element's atoms, and its marks are the means around their 10% and 90% points. Its count includes its share of the bonds, so a formally empty shell has one too.", "Energies are from the Fermi level, and states are counted down to −17 eV. A shell may have gaps between its marks, so its centre is a mean and needn't be a level. Weight in a distant band can pull a mark far out, and the centre too.", "Densities of states are of both spins, and are converged to about 5%, except beside narrow peaks and in dips. Those at the Fermi level are averaged over about 0.1 eV, so beside a steep edge they take in its tail.", "The rest of the states lies in shells that aren't named, such as most elements' outer s, or in no orbital, as between the atoms. Most metals' empty p shells aren't projected on, so their neighbours' counts and shares take in part of that weight.", "The empty d shell of Ra is projected on for the shares, and not for the counts.", "The d shell of Ra is wide enough to take in part of the neighbours' states, so its weight at the Fermi level can be too high.", "These states are calculated without spin–orbit coupling, which would split Hf 5d.", "The remaining notes are on the crystal's structure and ground state.", "Nearly all the compounds of Ra from which the hull is built are copies of like elements' compounds, so a missing competing phase is likelier than usual."], "values": {"filled_shells": {"Hf 5d": {"electrons_per_atom": 2.7, "centre_eV": null, "lower_mark_eV": null, "upper_mark_eV": -1.2}, "As 4s": {"electrons_per_atom": 1.7, "centre_eV": -10.28, "lower_mark_eV": -12.2, "upper_mark_eV": -8.3}, "As 4p": {"electrons_per_atom": 4.3, "centre_eV": -2.29, "lower_mark_eV": -4.1, "upper_mark_eV": -0.9}}, "states_at_the_fermi_level_per_eV_per_atom": 0.13, "mean_states_per_eV_per_atom_in_ranges_from_the_fermi_level": {"−1.5 to 0 eV": 0.53, "−0.3 to 0 eV": 0.15, "0 to 0.3 eV": 0.13, "0 to 1.5 eV": 0.32}, "shares_at_the_fermi_level_percent": {"As 4p": 47, "Ra 6d": 25, "Hf 5d": 24, "the rest": 4}, "states_at_the_fermi_level_per_eV_per_atom_of_its_element": {"Ra 6d": 0.13, "Hf 5d": 0.13, "As 4s": 0.001, "As 4p": 0.13}}, "structure": {"cell": {"a": 4.093, "c": 22.644}, "sites": [["Ra", "3a", 0, 0, 0], ["Hf", "3b", 0, 0, 0.5], ["As", "6c", 0, 0, 0.2302]], "relaxed_in": "r²SCAN+rVV10", "starting_structure": "a guess, made by putting other elements into another crystal's structure, with its cell estimated from like compounds, by learned potentials and a fit to DFT's volumes"}, "ground_state": {"method": "r²SCAN+rVV10", "program": "our DFT code", "energy_above_hull_meV_per_atom": 24, "magnetic_order": "none"}, "notes_on_the_results": {"notes": ["Part of Hf 5d lies far down, among the s bands, which pull its lower mark down to −8.8 eV, and can pull its centre too, which comes out at −2.90 eV, so neither is given as a value.", "Within 1.5 eV of the Fermi level the density of states, per eV and atom and averaged over about 0.1 eV, is highest (1.01) at −1.40 eV. It stays above half of that from −1.88 to −0.73 eV, which reaches beyond those 1.5 eV. Within 1.5 eV of the Fermi level it is lowest (0.12) at +0.10 eV."]}, "run_times": {"this_property": ["Our DFT code, r²SCAN+rVV10 single point with density of states, 2 runs (4 atoms, 10×10×10 k-mesh, 19×19×19 k-mesh for the density of states): 26 to 48 s each on 16 vCPUs (Intel Xeon).", "Of these, the runs added for the analysis of the shells (methods run: r²SCAN+rVV10) used 6.9 vCPU-minutes.", "Of these, the runs added for the analysis of the Fermi level (methods run: r²SCAN+rVV10) used 13 vCPU-minutes.", "A calculation may also rest on runs that weren't added for it."]}}